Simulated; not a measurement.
{"formula": "Fr2HoAgF6", "space_group": "Fm-3m", "property": "effective masses", "method": {"name": "r²SCAN without spin–orbit coupling or phonons, as the bare bands' conductivity masses, averaged over each edge's carriers at 300 K", "program": "Our DFT code and BoltzTraP2 26.3.1"}, "notes": ["The distance to the next band is the least at one k-point, among the states within 0.1 eV of the edge.", "Spin–orbit coupling on its heavy atoms can change the masses markedly.", "Real 4f levels, which are left out, can lie within the gap, and then take the place of a band edge.", "Spin–orbit coupling splits a degenerate valence top, and in our tests on nine cubic crystals made the holes' density-of-states mass 1.8 times lighter.", "The remaining notes are on the crystal's structure and ground state.", "Nearly all the compounds of Fr from which the hull is built are copies of like elements' compounds, so a missing competing phase is likelier than usual.", "Ho is calculated as trivalent, with its 4f electrons held in the core, so their moment and levels are left out. Its PAW file is pslibrary's, regenerated with an added f projector that was set by agreement with VASP.", "r²SCAN puts Cu's and Ag's filled d levels too high, so such a compound's gap is typically 1 to 2 eV too narrow, and can close.", "The ground state's values with spin–orbit coupling are our DFT code's without it, plus the changes that VASP finds in r²SCAN, since our DFT code can't add it with our PAW files that hold 4f electrons in the core."], "caution": "Some of these results are doubtful; see the notes after them.", "values": {"electron_mass_mₑ": 0.46, "electron_density_of_states_mass_mₑ": 0.46, "effective_density_of_conduction_states_at_300_K_per_cm3": 7.7e+18, "conduction_bottom_at": "Γ", "distance_to_the_next_conduction_band_eV": 2.8, "hole_mass_mₑ": 3.9, "hole_density_of_states_mass_mₑ": 20, "effective_density_of_valence_states_at_300_K_per_cm3": 2.3e+21, "valence_top_at": "L", "distance_to_the_next_valence_band_eV": 0.0}, "structure": {"cell": {"a": 9.269}, "sites": [["Fr", "8c", 0.25, 0.25, 0.25], ["Ag", "4a", 0, 0, 0], ["Ho", "4b", 0.5, 0.5, 0.5], ["F", "24e", 0.2672, 0, 0]], "relaxed_in": "r²SCAN", "starting_structure": "a guess, made by putting other elements into another crystal's structure, with its cell estimated from like compounds, by learned potentials and a fit to DFT's volumes"}, "ground_state": {"method": "r²SCAN", "program": "our DFT code", "energy_above_hull_meV_per_atom": 0, "magnetic_order_without_4f_moments": "none"}, "notes_on_the_results": {"notes": ["Two bands meet at the valence top, to within 5 meV."], "on_the_method": {"known_error": "We have no test on bands as narrow as its holes', whose masses depend strongly on the functional, and whose real carriers often hop as small polarons."}}, "run_times": {"this_property": ["Our DFT code, r²SCAN single point with band energies, 3 runs (10 atoms, 4×4×4 k-mesh): from 8 s (bands at 1 k-point) to 22 s (bands at 93 k-points) on 4 vCPUs (Intel Xeon), summing to 40 s.", "Our DFT code, r²SCAN single point with band energies, 3 runs (10 atoms, 4×4×4 k-mesh): from 12 s (bands at 124 k-points) to 26 s (bands at 320 k-points) on 16 vCPUs (Intel Xeon), summing to 62 s.", "BoltzTraP2, band interpolation and Boltzmann transport (10 atoms, 3 bands, 197 irreducible k-points): 5 s on 4 vCPUs (AMD EPYC).", "Together these used 20 vCPU-minutes."]}}